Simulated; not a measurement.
{"material": "Cmcm V₂B₃(010) on Fm-3m NaH(100)", "family": "metals on semiconductors and insulators", "design": {"substrate": "NaH", "film": "V2B3", "fit": 1}, "method": "One abrupt interface between two stoichiometric slabs in vacuum, at 0 K, with the film strained to the substrate. Each crystal was relaxed beforehand in r²SCAN+rVV10 in VASP. The learned potential PET-MAD ranked its faces and endings, and with D3 chose the arrangement, and but for a ferromagnet set the film's thinning and inner displacements and each slab's far face, which DFT holds as they are. r²SCAN+rVV10 in our DFT code (PAW, 480 eV, dipole correction) relaxed up to 6 Å on each side of the interface, and the same atoms of each slab alone, for up to three pairs of endings. The values are those of the pair with the highest work of separation less what its two cuts cost in the potential. Band edges are those of the unstrained bulk crystals in HSE06, plus any spin–orbit shift from r²SCAN in VASP, lined up by the atoms' potentials in each slab's middle, and followed to the interface along any field there.", "check_against_measurements": {"summary": "The barriers were compared with published measurements on 249 pairs, whatever face was measured and with a pair's two barriers related by its measured gap, and were 0.45 eV off for electrons and 0.53 for holes (root mean square), with the largest misses on wide gaps. Their differences between two substrates under one metal beat predicting none, though for electrons only narrowly without the gaps of over 5 eV, but those between two metals on one substrate didn't: they were 0.44 eV off against 0.38, though 70% of those measured at 0.2 eV or more had the right sign. The works were compared with those of 62 pairs, mostly from liquid drops on ceramics or glass and then raised by 28% (the median by which the solid metals' calculated surface energies exceed their liquids' measured surface tensions), and were 0.76 J/m² too high on average, most of all on nitrides, SiC and diamond, and their differences were worse than predicting none (1.04 against 0.54 J/m²). The dipole is unchecked. Where two metals' barriers were calculated to differ by 0.65 eV or more, the measured difference was typically a third of that, so a ranking of metals is the calculation's, and may not hold in real contacts. The 25 electron barriers that were calculated at 0.6 eV or less, with 1.5 eV or more for holes, were 0.5 eV too low on average. About a fifth of the library was added after this comparison: most of its magnets, ordered alloys and semimetals, every crystal of over 24 atoms, and those with Pr, Nd or a noble gas. Eleven electron barriers with those metals, seven of them Cr's, were then 0.77 eV off, or 0.43 without Cr on BN, which was 2.2 eV too low. Three more were stopped unfinished.", "properties": {"electron barrier": {"bar": "missed, with an error in a change of substrate of 0.63 eV, against a bar of 0.40 and 1.31 for predicting no change", "least_change_taken_as_resolved": "0.65 eV"}, "hole barrier": {"bar": "missed, with an error in a change of substrate of 0.80 eV, against a bar of 0.40 and 1.71 for predicting no change", "least_change_taken_as_resolved": "0.8 eV"}}, "failed": {"a barrier's change between two metals on one substrate": "an error of 0.44 eV, against a bar of 0.40 and 0.38 for predicting no change", "work of separation": "an error in a change of 1.04 J/m², against a bar of 0.45 and 0.54 for predicting no change"}}, "known_limit": "Against measurements of liquid metals on crystals with a gap, this method's works of separation did worse than predicting no change. They are those of ideal, clean faces, and can be many times the measured ones, above all on diamond, SiC and nitrides. Our DFT code often warns that a k-mesh, which is shifted off Γ, lacks the crystal's symmetry. For 107 bulk crystals with that warning, the HSE06 gaps were within 0.1 eV of VASP's. Its effect on the slabs is untested.", "warnings": ["Nothing tests whether the two crystals would react, or whether this interface could be grown. Other faces, endings or oxygen contents can give very different values."], "caution": "Some of these results are doubtful; see the notes after them.", "substrate": {"formula": "NaH", "space_group": "Fm-3m", "lattice_lengths_A": [4.759, 4.759, 4.759], "face": "(100)", "cells_in_the_ending": 1, "outer_planes_before_relaxing": "NaH, NaH at 2.4 Å", "hse06_gap_eV": 4.9, "spin_orbit_coupling_included": false, "bare_ionisation_energy_eV": 5.03, "bare_electron_affinity_eV": 0.14}, "film": {"formula": "V2B3", "space_group": "Cmcm", "lattice_lengths_A": [3.02, 18.328, 2.968], "face": "(010)", "cells_in_the_ending": 1, "outer_planes_before_relaxing": "V, B at 0.7 Å, B at 1.6 Å, V at 2.5 Å", "bare_work_function_eV": 4.11}, "fit": "5 cells of V₂B₃(010) on 4 of NaH(100), with [201] along [011], in 45.3 Å² and 164 atoms; the film is strained by +1.4% and −0.3% in the plane and +0.0% along its normal", "values": {"electron_barrier_eV": 1.29, "hole_barrier_eV": 3.6, "work_of_separation_J_per_m2": 1.27, "shortest_distance_across_A": 1.82, "interface_dipole_eV": 2.68}, "standard_errors": {}, "definitions": {"electron_barrier_eV": "The substrate's conduction edge less the Fermi level.", "hole_barrier_eV": "The Fermi level less the substrate's valence edge.", "work_of_separation_J_per_m2": "The energy to part the interface into two relaxed slabs, with the film still strained.", "shortest_distance_across_A": "The shortest distance between an atom of the substrate and one of the film.", "interface_dipole_eV": "How far joining raises the film's levels against the substrate's, from where a common vacuum level puts them."}, "search": ["the learned potential PET-MAD, with D3's dispersion, relaxed 32 placings, and has a work of separation of 1.75 J/m² for this one", "NaH ends, before relaxing and in one cell of its face, in NaH, NaH at 2.4 Å", "V₂B₃ ends, before relaxing and in one cell of its face, in V, B at 0.7 Å, B at 1.6 Å, V at 2.5 Å"], "other_endings": [], "bonding": "shortest distance across 1.82 Å (V–H, the film's atom first); contacts within 1.17 times their covalent radii and 0.7 Å of both atoms' shortest: V–H 8.8 per nm² at 1.82–1.87 Å, B–Na 8.8 per nm² at 2.79–2.85 Å, V–Na 6.6 per nm² at 3.05–3.23 Å", "structure": {"cell_A": [[6.73, 0.0, 0.0], [0.0, 6.73, 0.0], [0.0, 0.0, 50.4]], "symbols": "Na H Na H Na H Na H Na H Na H Na H Na H Na H Na H Na H Na H Na H Na H Na H Na H Na H Na H Na H Na H Na H Na H Na H Na H Na H Na H Na H Na H Na H Na H Na H Na H V B B V B B V B B V V B B V B B V B B V V B B V B B V B B V V B B V B B V B B V V B B V B B V B B V V B B V B B V B B V V B B V B B V B B V V B B V B B V B B V V B B V B B V B B V V B B V B B V B B V", "substrate_atoms": 64, "positions_from_the_learned_potential_A": [[1.68, 1.68, 7.5], [6.73, 0.0, 7.48], [3.38, 3.37, 9.86], [1.69, 1.69, 9.87], [1.68, 1.68, 12.24], [-0.0, 3.37, 12.24], [0.0, 0.0, 14.62], [1.68, 1.68, 14.62], [1.68, 1.68, 17.0], [3.37, -0.0, 17.0], [0.0, 0.0, 19.38], [1.68, 1.68, 19.38], [1.68, 1.7, 21.59], [6.66, 6.61, 21.87], [6.3, 6.0, 24.18], [2.8, 2.34, 24.69], [1.68, 5.05, 7.5], [6.73, 3.37, 7.48], [3.38, 0.01, 9.86], [1.69, 5.05, 9.87], [1.68, 5.05, 12.24], [-0.0, 6.73, 12.24], [-0.0, 3.37, 14.62], [1.68, 5.05, 14.62], [1.68, 5.05, 17.0], [3.37, 3.37, 17.0], [-0.0, 3.37, 19.38], [1.68, 5.05, 19.38], [1.66, 5.06, 21.66], [0.11, 3.32, 21.88], [0.72, 3.08, 24.2], [1.62, 5.1, 24.53], [5.05, 1.68, 7.5], [3.36, 0.0, 7.48], [0.01, 3.37, 9.86], [5.05, 1.69, 9.87], [5.05, 1.68, 12.24], [3.37, 3.37, 12.24], [3.37, -0.0, 14.62], [5.05, 1.68, 14.62], [5.05, 1.68, 17.0], [6.73, -0.0, 17.0], [3.37, -0.0, 19.38], [5.05, 1.68, 19.38], [5.07, 1.69, 21.95], [3.26, 0.05, 21.93], [2.57, 0.35, 24.2], [0.42, 1.08, 24.67], [5.05, 5.05, 7.5], [3.36, 3.37, 7.48], [0.01, 0.01, 9.86], [5.05, 5.05, 9.87], [5.05, 5.05, 12.24], [3.37, 6.73, 12.24], [3.37, 3.37, 14.62], [5.05, 5.05, 14.62], [5.05, 5.05, 17.0], [6.73, 3.37, 17.0], [3.37, 3.37, 19.38], [5.05, 5.05, 19.38], [5.05, 5.03, 21.56], [3.4, 3.49, 21.87], [3.62, 4.11, 24.14], [5.62, 3.93, 24.66], [4.97, 1.75, 42.92], [5.64, 3.77, 42.42], [3.62, 1.08, 41.45], [4.3, 3.1, 40.55], [3.62, 1.08, 39.72], [5.64, 3.77, 38.87], [4.97, 1.76, 38.0], [2.95, 2.43, 37.14], [3.62, 1.08, 36.2], [4.3, 3.1, 35.54], [3.63, 1.08, 33.89], [4.3, 3.1, 33.23], [4.97, 1.76, 32.29], [2.95, 2.43, 31.43], [4.97, 1.76, 30.57], [4.3, 3.1, 29.72], [6.32, 2.43, 28.87], [4.3, 3.1, 27.99], [4.98, 1.76, 27.07], [5.62, 3.82, 26.45], [2.28, 0.41, 42.92], [2.95, 2.42, 42.42], [0.93, 6.47, 41.45], [1.61, 1.76, 40.55], [0.93, 6.47, 39.72], [2.95, 2.43, 38.87], [2.28, 0.41, 38.0], [0.26, 1.08, 37.14], [0.93, 6.47, 36.2], [1.61, 1.75, 35.54], [0.93, 6.47, 33.89], [1.61, 1.75, 33.23], [2.28, 0.41, 32.29], [0.26, 1.08, 31.43], [2.28, 0.41, 30.57], [1.6, 1.75, 29.72], [3.62, 1.08, 28.89], [1.6, 1.75, 27.98], [2.27, 0.4, 27.06], [2.96, 2.38, 26.46], [6.32, 5.79, 42.92], [0.26, 1.08, 42.42], [4.97, 5.12, 41.45], [5.64, 0.41, 40.55], [4.97, 5.12, 39.72], [0.26, 1.08, 38.87], [6.32, 5.79, 38.0], [4.3, 6.47, 37.14], [4.97, 5.12, 36.2], [5.64, 0.41, 35.54], [4.97, 5.12, 33.89], [5.64, 0.41, 33.23], [6.32, 5.79, 32.29], [4.3, 6.47, 31.43], [6.32, 5.79, 30.57], [5.65, 0.41, 29.73], [0.93, 6.47, 28.87], [5.66, 0.42, 28.01], [6.34, 5.8, 27.06], [0.25, 1.08, 26.45], [3.62, 4.45, 42.92], [4.3, 6.46, 42.42], [2.28, 3.77, 41.45], [2.95, 5.79, 40.55], [2.28, 3.77, 39.72], [4.3, 6.47, 38.87], [3.63, 4.45, 38.0], [1.61, 5.12, 37.14], [2.28, 3.77, 36.2], [2.95, 5.79, 35.54], [2.28, 3.77, 33.89], [2.95, 5.79, 33.23], [3.63, 4.45, 32.29], [1.61, 5.12, 31.43], [3.62, 4.45, 30.57], [2.95, 5.79, 29.73], [4.97, 5.12, 28.88], [2.93, 5.78, 28.0], [3.61, 4.43, 27.06], [4.31, 6.46, 26.56], [0.93, 3.1, 42.92], [1.6, 5.12, 42.42], [6.32, 2.43, 41.45], [0.26, 4.45, 40.55], [6.32, 2.43, 39.72], [1.61, 5.12, 38.87], [0.93, 3.1, 38.0], [5.64, 3.77, 37.14], [6.32, 2.43, 36.2], [0.26, 4.45, 35.54], [6.32, 2.43, 33.89], [0.26, 4.45, 33.23], [0.93, 3.1, 32.29], [5.64, 3.77, 31.43], [0.93, 3.1, 30.57], [0.26, 4.45, 29.72], [2.28, 3.77, 28.87], [0.27, 4.45, 27.97], [0.93, 3.1, 27.04], [1.62, 5.12, 26.43]], "relaxed_positions_A": [[1.68, 1.68, 7.5], [6.73, 0.0, 7.48], [3.38, 3.37, 9.86], [1.69, 1.69, 9.87], [1.68, 1.68, 12.24], [0.0, 3.37, 12.24], [0.0, 0.0, 14.62], [1.68, 1.68, 14.62], [1.68, 1.68, 17.0], [3.37, 0.0, 17.0], [0.0, 0.0, 19.38], [1.68, 1.68, 19.38], [1.67, 1.68, 21.61], [6.75, 6.59, 21.9], [6.35, 5.85, 24.21], [2.96, 2.34, 24.61], [1.68, 5.05, 7.5], [6.73, 3.37, 7.48], [3.38, 0.01, 9.86], [1.69, 5.05, 9.87], [1.68, 5.05, 12.24], [0.0, 6.73, 12.24], [0.0, 3.37, 14.62], [1.68, 5.05, 14.62], [1.68, 5.05, 17.0], [3.37, 3.37, 17.0], [0.0, 3.37, 19.38], [1.68, 5.05, 19.38], [1.67, 5.05, 21.71], [0.13, 3.37, 21.94], [0.89, 3.1, 24.23], [1.6, 5.08, 24.57], [5.05, 1.68, 7.5], [3.36, 0.0, 7.48], [0.01, 3.37, 9.86], [5.05, 1.69, 9.87], [5.05, 1.68, 12.24], [3.37, 3.37, 12.24], [3.37, 0.0, 14.62], [5.05, 1.68, 14.62], [5.05, 1.68, 17.0], [6.73, 0.0, 17.0], [3.37, 0.0, 19.38], [5.05, 1.68, 19.38], [5.04, 1.81, 23.46], [3.22, -0.0, 21.97], [2.42, 0.33, 24.23], [0.34, 1.1, 24.6], [5.05, 5.05, 7.5], [3.36, 3.37, 7.48], [0.01, 0.01, 9.86], [5.05, 5.05, 9.87], [5.05, 5.05, 12.24], [3.37, 6.73, 12.24], [3.37, 3.37, 14.62], [5.05, 5.05, 14.62], [5.05, 5.05, 17.0], [6.73, 3.37, 17.0], [3.37, 3.37, 19.38], [5.05, 5.05, 19.38], [5.05, 5.06, 21.6], [3.36, 3.52, 21.93], [3.61, 4.32, 24.22], [5.63, 3.73, 24.61], [4.98, 1.73, 42.95], [5.66, 3.75, 42.44], [3.64, 1.06, 41.47], [4.31, 3.08, 40.57], [3.64, 1.06, 39.74], [5.66, 3.75, 38.89], [4.99, 1.73, 38.02], [2.97, 2.41, 37.16], [3.64, 1.06, 36.22], [4.31, 3.08, 35.56], [3.64, 1.06, 33.91], [4.31, 3.08, 33.25], [4.99, 1.73, 32.31], [2.97, 2.41, 31.45], [4.99, 1.74, 30.59], [4.31, 3.08, 29.73], [6.33, 2.41, 28.87], [4.31, 3.09, 27.99], [4.99, 1.74, 27.11], [5.62, 3.78, 26.43], [2.29, 0.39, 42.95], [2.96, 2.4, 42.44], [0.95, 6.44, 41.47], [1.62, 1.73, 40.57], [0.95, 6.45, 39.74], [2.97, 2.41, 38.89], [2.29, 0.39, 38.02], [0.27, 1.06, 37.16], [0.95, 6.44, 36.22], [1.62, 1.73, 35.56], [0.95, 6.44, 33.91], [1.62, 1.73, 33.25], [2.29, 0.39, 32.31], [0.27, 1.06, 31.45], [2.29, 0.39, 30.59], [1.62, 1.73, 29.71], [3.64, 1.06, 28.9], [1.61, 1.73, 27.94], [2.28, 0.38, 27.05], [3.02, 2.36, 26.43], [6.33, 5.77, 42.95], [0.27, 1.06, 42.44], [4.98, 5.1, 41.47], [5.66, 0.39, 40.57], [4.98, 5.1, 39.74], [0.27, 1.06, 38.89], [6.33, 5.77, 38.02], [4.31, 6.44, 37.16], [4.98, 5.1, 36.22], [5.66, 0.39, 35.56], [4.99, 5.1, 33.91], [5.66, 0.39, 33.25], [6.33, 5.77, 32.31], [4.31, 6.45, 31.45], [6.34, 5.77, 30.59], [5.66, 0.39, 29.74], [0.95, 6.45, 28.87], [5.66, 0.38, 28.01], [6.35, 5.77, 27.05], [0.21, 1.04, 26.42], [3.64, 4.42, 42.95], [4.31, 6.44, 42.44], [2.29, 3.75, 41.47], [2.97, 5.77, 40.57], [2.29, 3.75, 39.74], [4.31, 6.45, 38.89], [3.64, 4.43, 38.02], [1.62, 5.1, 37.16], [2.29, 3.75, 36.22], [2.97, 5.77, 35.56], [2.29, 3.75, 33.91], [2.97, 5.77, 33.25], [3.64, 4.43, 32.31], [1.62, 5.1, 31.45], [3.64, 4.43, 30.59], [2.96, 5.77, 29.73], [4.98, 5.1, 28.89], [2.97, 5.77, 27.99], [3.63, 4.42, 27.07], [4.33, 6.46, 26.53], [0.95, 3.08, 42.95], [1.62, 5.1, 42.44], [6.33, 2.41, 41.47], [0.27, 4.43, 40.57], [6.33, 2.41, 39.74], [1.62, 5.1, 38.89], [0.95, 3.08, 38.02], [5.66, 3.75, 37.16], [6.33, 2.41, 36.22], [0.27, 4.43, 35.56], [6.33, 2.41, 33.91], [0.27, 4.43, 33.25], [0.95, 3.08, 32.31], [5.66, 3.75, 31.45], [0.95, 3.08, 30.58], [0.28, 4.42, 29.72], [2.29, 3.75, 28.86], [0.28, 4.42, 27.96], [0.95, 3.08, 27.02], [1.65, 5.12, 26.43]], "largest_force_eV_per_A": 0.059}, "notes_on_the_results": {"warnings": ["The interface has rearranged, moving an atom of H in NaH by 2.2 Å. The work includes that, and another search could end elsewhere."]}, "run_times": ["structure search with the learned potential PET-MAD and D3 (164 atoms): 214 s on 16 vCPUs (AMD EPYC).", "r²SCAN+rVV10 potentials and edges of a bulk crystal in our DFT code (2 atoms): 5 s on 16 vCPUs (AMD EPYC).", "HSE06 band edges of a bulk crystal in our DFT code (2 atoms): 4 s on 16 vCPUs (AMD EPYC).", "r²SCAN+rVV10 relaxation of a slab in our DFT code (164 atoms): 3,641 s on 16 vCPUs (AMD EPYC).", "r²SCAN+rVV10 relaxation of a slab in our DFT code, 3 runs (64 to 164 atoms): 33 to 215 s each on 16 vCPUs (AMD EPYC, Intel Xeon).", "r²SCAN+rVV10 single point of a slab in our DFT code, 3 runs (64 to 164 atoms): 36 to 335 s each on 16 vCPUs (AMD EPYC)."]}